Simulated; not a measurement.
{"formula": "Zr4MnPd3", "space_group": "P4/mmm", "property": "magnetic ground state among collinear orders", "method": {"name": "r²SCAN", "program": "dft", "known_error": "On metals of V to Ni other than oxides and halides in our tests, it told rightly whether a magnet has a net moment or is an antiferromagnet in 82 of 96, made strong magnets' net moments 14% too large on average, and gave moments to 13 of 22 that have no magnetic order. Its competing phases and elements may have used any of our builds. Put on one zero, their energies agreed within 0.13 meV per atom in nine of ten, but about one magnetic run in fifty ended in another state."}, "notes": ["The moments are spins alone, and a site's is that within a sphere whose radius is about 0.4 of its atom's shortest bond.", "A label such as Zr1 counts that element's sites, in the structure's order.", "Plain r²SCAN's moments in the antiferromagnetic metals that we tested were about right where the measured ones are large, but 1 to 2 μB too high where those are about 2 μB or less. Plain r²SCAN also gives moments, small or large, to many metals that have no magnetic order."], "caution": "Some of these results are doubtful; see the notes after them.", "structure": {"cell": {"a": 3.232, "c": 14.21}, "sites": [["Zr", "2g", 0, 0, 0.1244], ["Zr", "2g", 0, 0, 0.375], ["Mn", "1c", 0.5, 0.5, 0], ["Pd", "1d", 0.5, 0.5, 0.5], ["Pd", "2h", 0.5, 0.5, 0.2486]], "relaxed_in": "r²SCAN", "starting_structure": "a guess, made by putting other elements into a known structure and scaling its cell"}, "values": {"magnetic_order": "antiferromagnetic", "kind_of_order_is_decided_in_this_method": true, "net_moment_μB_per_formula_unit": 0.0, "site_moments_μB": {"Zr1": [0.47, -0.47], "Zr2": [0.24, -0.24], "Mn": [3.48, -3.48]}, "list_of_orders": [{"order": "the ground state's order (spins opposed in none of the Mn–Mn pairs at 3.23 Å and all at 14.21 Å)", "energy_meV_per_magnetic_atom": -14.1}, {"order": "parallel spins", "energy_meV_per_magnetic_atom": 0}, {"order": "spins opposed in half of the Mn–Mn pairs at 3.23 Å and all at 14.21 Å", "energy_meV_per_magnetic_atom": 339}, {"order": "spins opposed in all of the Mn–Mn pairs at 3.23 Å and none at 14.21 Å", "energy_meV_per_magnetic_atom": 478}]}, "ground_state": {"method": "r²SCAN", "program": "dft", "energy_above_hull_meV_per_atom": 85}, "notes_on_the_results": {"notes": ["By their coarse meshes of k-points, the list's energies can be several meV off.", "Spins are parallel out to 13.71 Å, and opposed in all of the Mn–Mn pairs at 14.21 Å and in none at 14.45 Å. The spins form alternating (001) layers, 14.2 Å apart.", "This is the lowest state found from 17 collinear starts. The list's distances and energies, per Mn, are from rougher runs with fewer k-points, on one structure close to the final one. With the two compared states relaxed and with the full k-points, this state lies 9.1 meV per Mn below parallel spins."]}}